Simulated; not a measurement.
{"film": "amorphous In–Ga–Zn oxide (In:Ga:Zn = 3:2:1)", "defect": "one F in place of an O", "series": "F atoms in place of O in amorphous In–Ga–Zn oxide (In:Ga:Zn = 3:2:1), from site to site", "method": "Plane-wave PAW DFT in our DFT code, at the one k-point (¼, ¼, ¼) and at the film's own fixed lattice. r²SCAN found the structures, with the middle of a smooth cutoff at 330 eV in the searches and then at 540 eV. HSE06, DD-PBE0 and HISS are single points at those structures, at 510 eV. DD-PBE0 has 1/ε∞ = 0.267 of exact exchange, by the film's calculated ε∞, and HISS is a double range-separated hybrid. An even number of electrons was relaxed without spin, and then tested for a lower magnetic state in r²SCAN, but not in the hybrids. \"HSE06, relaxed\" is no single point, but has each structure converged again in HSE06. At each charge DFT relaxed starting structures about the site. Where a first round of those gave a form of the wanted sort, with an even number of electrons, a learned potential proposed more. The lowest form of that sort was taken, which needn't be the lowest in the cell. Where hops were searched, it then settled, step by step, into any lower minimum that it reaches with its charge kept, either over less than 0.2 eV or, if that minimum is no hop away, by a way no higher than its lowest hop. The film wasn't annealed about it. At +1 it's the ion F⁻ at the chosen O's site, or within 2.5 Å of it. At −1, r²SCAN searched for a form that traps two further electrons on metals, of which one lies within 4.2 Å of that site or of the ion. Where there is none, or the level (+1/−1) lies over the conduction edge, it's a shallow donor as far as this search shows, and any such trap is at most metastable. Its starts had the ion at or beside its site, so that form and level are for an ion that has had no time to diffuse away. Parting into a neutral vacancy and a distant ion is often lower, and is estimated apart, where both were calculated. That adds the vacancy's formation energy to that of the added ion that is its cell's lowest in r²SCAN, with no interaction or barrier. Charge 0 wasn't searched, since all three traps of one electron that we tested gave it to the band in a larger cell. A hop moves the defect by over 1.5 Å, or changes which anions are bonded to each other. It keeps its charge all the way, and in r²SCAN has a barrier back of at least 0.15 eV. Ways on which the charge leaves for a band weren't aimed at, and don't count. A move of under 2.5 Å counts only if the ion both loses a metal and gains one. Changing places with an O was hardly searched. A hop may only cross the void that it's in, and leaving that can take several times as much, so the lowest doesn't show how mobile it is. Its hops were aimed at places between the film's atoms. Most leave its own site vacant, though an O may move in. Those by way of a second vacancy, which may be far lower, weren't searched. A hop's barrier is r²SCAN's highest saddle over the start, with no zero-point energy or correction for images. Where it has several, those within 0.1 eV of that one were tested too, and some lower ones, as where its prefactor is large. Its rate adds the waiting time over any of them that lengthens the wait by a quarter or more in some method. An untested one may still be the slowest. A rate is along that one way, and counts no time in any minimum but the start. A hop's end may fall further. A single hop may be undone, so these aren't the activation energies of diffusion. Climbing-image nudged elastic bands (NEBs) ran towards the likeliest neighbouring minima. A saddle was sought at each hump, and any that converged was relaxed down both sides, until saddles, or NEBs with no hump, joined the two ends, or a few rounds had run. The lowest hops found are given, with each sort of end in turn. Rates are from harmonic transition-state theory with quantum modes and no thermal expansion, times Skodje and Truhlar's tunnelling factor for a parabolic barrier. A prefactor is one saddle's rate divided by exp(−barrier/kT), so it includes the zero-point energy, which the barrier leaves out. Every method's rate has r²SCAN's prefactor, in which any other mode within 15 cm⁻¹ of zero counts as 15. The modes are the whole cell's, at the lower cutoff. Structures and charges are r²SCAN's. A way that was still unjoined after a few rounds of NEBs was dropped, unless those put it under every joined hop, in which case more were run. In, Ga and Zn count as bonded to O, F or N within 2.65, 2.35 and 2.5 Å, and to Cl within 0.35 more. Two anions are bonded within 2.1 Å, or 2.3 with Cl. A metal's count of O leaves out an added O₂. Its bond to O is broken or made if it passes that length by 0.15 Å on both sides.", "film's_making": "The film is modelled by 8 cubic, periodic and stoichiometric cells of 174 atoms, with no surface and no hydrogen of their own. A learned potential cooled each from a melt, at 10 K/ps from 1,900 to 700 K, at no pressure. r²SCAN relaxed the cells to zero pressure, though a cube keeps a shear stress of about 1 GPa, and aged them: it put a vacancy (neutral, and +2) or a proton at each O, or a hydride beside each metal atom, relaxed, undid that and relaxed again, and kept any form that was over 0.04 eV lower with no O–O or metal–metal bond. A wider search can still find lower ones. A sputtered or ALD film isn't made so, and its structure may differ.", "known_errors": "At 14 sites of seven such defects in two compositions, r²SCAN's search was repeated with about twice the starts and paths. Two, of F and Cl in an O's place, found lower starts and hadn't ended. Of the others' 14 lowest barriers, eight stayed within 0.05 eV, and six fell, by 3 to 23%, so a lower hop is often missed. Converged again in cells four times as large, in r²SCAN at the lower cutoff, 13 barriers moved by 0.06 eV (root mean square; 4% of their mean), and one of them by about 20%. Another, which moves 26 atoms, didn't converge there. At the same structures, 94 r²SCAN barriers, none of them O₂'s, differed in VASP by 0.05 eV (root mean square; 4% of their mean), and the oxide ion's by 9%. Against the RPA at the same structures, 131 barriers of F, Cl, N₂ and the oxide ion differed by 8% in r²SCAN, 4% in HSE06, 5% in DD-PBE0 and 14% in HISS (root mean squares, over their mean of 1.3 eV). These defects' prefactors weren't tested, and nor was the harmonic approximation.", "lab_check": "We know of no measured barrier or rate that is surely this defect's, so these values are unchecked.", "cell": {"atoms": "In36 Ga24 Zn12 O102", "side_Å": 12.99, "film's_density_g/cm³": 6.15}, "site": "cell 3, site 118 (In2Ga2), an O that was chosen at random, apart from its cell's others", "charges": [{"charge": "+1", "start": {"it_is": "a fluoride ion", "its_anions": [{"atom": "F", "its_metals_(and_how_many_O_each_has)": "Ga at 2.11 Å (4 O), Ga at 2.14 Å (4 O), In at 2.49 Å (4 O)", "Bader_charge_e": -0.81}]}, "search": "18 relaxations at neighbouring places, 18 NEBs and 12 saddles, some of which may be the same", "hops": [{"hop": "F moves to another place", "its_move_Å": 3.31, "its_metals": {"kept": "Ga", "lost": "InGa", "gained": "InGa"}, "from_its_site_at_the_start_and_the_end_Å": [0.1, 3.3], "an_O_ends_within_1_Å_of_where_it_was": false, "saddles_on_the_way": 2, "film's_change": {"furthest_move": "F by 3.31 Å", "move_over_0.5_Å": "1 F, 11 O, 1 In and 3 Ga", "bonds_broken": "3 In–O and 5 Ga–O", "bonds_made": "6 In–O and 2 Ga–O"}, "saddle": {"its_unstable_mode_moves_most": "F", "its_anions": [{"atom": "F", "its_metals_(and_how_many_O_each_has)": "Ga at 1.90 Å (4 O), In at 2.31 Å (6 O)", "Bader_charge_e": -0.8}], "atoms_within_3.5_Å_of_the_moving_F_xyz": "F 0.00 0.00 0.00; Ga -0.55 -0.26 -1.80; In 1.69 -0.07 1.58; O -2.03 -0.93 -0.89; O 1.38 1.96 0.69; O -0.42 0.40 2.46; O 1.01 0.82 -2.25; O 2.28 -1.19 -0.49; In -0.78 2.15 1.45; Ga 1.47 2.23 -1.14; Ga 1.20 -2.67 -0.97; O 0.44 -1.83 -2.47", "imaginary_wavenumber_cm⁻¹": 92}, "end": {"it_is": "a fluoride ion", "its_anions": [{"atom": "F", "its_metals_(and_how_many_O_each_has)": "Ga at 2.02 Å (4 O), In at 2.22 Å (6 O), Ga at 2.27 Å (4 O)", "Bader_charge_e": -0.79}]}, "end_over_the_start_eV": {"r²SCAN": 0.98, "HSE06": 1.0, "DD-PBE0": 0.99, "HISS": 0.95}, "barrier_eV": {"r²SCAN": 1.64, "HSE06": 1.68, "DD-PBE0": 1.68, "HISS": 1.71}, "barrier's_range_across_methods": {"eV": 0.07, "percent_of_their_mean": 4}, "zero-point_change_eV": 0.02, "rates": {"100 °C": {"prefactor_THz": 8.1, "log10_of_the_rate_per_second": {"r²SCAN": -9.2, "HSE06": -9.8, "DD-PBE0": -9.8, "HISS": -10.2}, "range_in_decades": 1.0}, "250 °C": {"prefactor_THz": 9.6, "log10_of_the_rate_per_second": {"r²SCAN": -2.8, "HSE06": -3.2, "DD-PBE0": -3.2, "HISS": -3.5}, "range_in_decades": 0.7}, "400 °C": {"prefactor_THz": 10.0, "log10_of_the_rate_per_second": {"r²SCAN": 0.7, "HSE06": 0.4, "DD-PBE0": 0.4, "HISS": 0.2}, "range_in_decades": 0.6}}, "notes": ["At the end, relaxing in HSE06 led to another structure, with a move of 1.0 Å, so that has no value.", "Much of the cell rearranges on the way, so its barrier and prefactor may depend strongly on the cell's size."]}], "barriers_of_the_other_hops_that_were_found,_in_r²SCAN_at_the_lower_cutoff_eV": [2.16, 2.17, 2.3, 2.61, 2.88], "notes": ["r²SCAN's search also met a minimum 0.59 eV under the start, with the defect 3.0 Å away and 3 of the atoms moved by over 0.5 Å.", "At the start, relaxing in HSE06 led to another structure, with a move of 0.7 Å, so that has no value."]}], "note_on_the_runs": "A run of rough relaxations has up to four, with the time of all and the steps of the longest.", "run_times": ["rough r²SCAN relaxations of a search, in our DFT code, 5 runs (174 atoms): 630 to 1,602 s each on 4 vCPUs (AMD EPYC, Intel Xeon).", "rough r²SCAN bands, with their saddles and descents, in our DFT code, 18 runs (174 atoms): 281 to 3,488 s each on 4 vCPUs (AMD EPYC, AMD EPYC 9755, Intel Xeon).", "r²SCAN saddle search and single point, in our DFT code (174 atoms): 647 s on 8 vCPUs (Intel Xeon).", "single points in HSE06, DD-PBE0, HISS, with the search for lower states, in our DFT code, 2 runs (174 atoms): 721 to 818 s each on 16 vCPUs (AMD EPYC).", "HSE06 saddle search and single point, in our DFT code (174 atoms): 1,291 s on 16 vCPUs (AMD EPYC 9755).", "r²SCAN relaxation and single point, in our DFT code (174 atoms): 454 s on 8 vCPUs (Intel Xeon).", "HSE06 relaxation and single point, in our DFT code (174 atoms): 479 s on 16 vCPUs (AMD EPYC).", "the whole cell's rough r²SCAN force constants, by finite differences, in our DFT code, 2 runs (174 atoms): 233 to 237 s each on one H100."]}